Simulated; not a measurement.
{"formula": "Bi3ZrNbO9", "space_group": "P2_1", "property": "orbital make-up of the electronic states", "method": {"name": "r²SCAN, with Löwdin's projections of the states", "program": "our DFT code", "known_error": "In our tests on 61 crystals, our DFT code and VASP agreed within 0.05 eV on a centre and 1 point on a share nine times in ten, but another choice of orbitals often changes a share by 10 to 60% of itself, and typically moves a centre by 0.1 eV, or by 0.3 for an early metal's d and 0.7 for a metal's p."}, "notes": ["Our DFT code projects the states on free atoms' orbitals, made orthogonal by Löwdin's method, and our own script averages over energy, so counts and shares are approximate.", "A shell's centre is the mean energy of the middle 80% of its filled states, over all its element's atoms, and its marks are the means around their 10% and 90% points. Its count includes its share of the bonds, so a formally empty shell has one too.", "What a shell has below the lowest energy that is counted, as in the 2s bands of N, O and F, is left out, so its count can be short.", "Energies are from the valence-band top, and states are counted down to −12 eV, or −17 for Bi 6s. A shell may have gaps between its marks, so its centre is a mean and needn't be a level. Weight in a distant band can pull a mark far out, and the centre too.", "The shares of the highest filled and the lowest empty state are means over any states that are degenerate with them. Those within 0.3 eV can differ, since a flatter band nearby can outweigh that state.", "The rest of the states lies in shells that aren't named, such as most elements' outer s, or in no orbital, as between the atoms. Most metals' empty p shells aren't projected on, so their neighbours' counts and shares take in part of that weight.", "These states are calculated without spin–orbit coupling, which would split Bi 6p.", "The remaining notes are on the crystal's structure and ground state.", "With spin–orbit coupling a gap in r²SCAN is usually too narrow, so it needn't be nearer the real one than the gap without."], "values": {"filled_shells": {"Bi 6s": {"electrons_per_atom": 1.8, "centre_eV": -7.93, "lower_mark_eV": -9.7, "upper_mark_eV": -0.7}, "Bi 6p": {"electrons_per_atom": 1.3, "centre_eV": -3.41, "lower_mark_eV": -4.9, "upper_mark_eV": -1.2}, "Zr 4d": {"electrons_per_atom": 1.8, "centre_eV": -3.21, "lower_mark_eV": -4.9, "upper_mark_eV": -1.3}, "Nb 4d": {"electrons_per_atom": 2.5, "centre_eV": -3.76, "lower_mark_eV": -4.9, "upper_mark_eV": -2.0}, "O 2p": {"electrons_per_atom": 4.9, "centre_eV": -2.36, "lower_mark_eV": -4.7, "upper_mark_eV": -0.7}}, "shares_within_0.3_eV_of_the_valence_band_top_percent": {"O 2p": 80, "Bi 6s": 13, "Bi 6p": 2, "Zr 4d": 1, "Nb 4d": 1, "the rest": 3}, "shares_within_0.3_eV_of_the_conduction_band_bottom_percent": {"Nb 4d": 43, "Bi 6p": 26, "Zr 4d": 12, "O 2p": 10, "Bi 6s": 1, "the rest": 8}, "shares_of_the_highest_filled_state_percent": {"O 2p": 86, "Bi 6s": 9, "Bi 6p": 1, "the rest": 3}, "shares_of_the_lowest_empty_state_percent": {"Bi 6p": 65, "O 2p": 6, "Zr 4d": 2, "Nb 4d": 2, "the rest": 25}}, "structure": {"cell": {"a": 5.5, "b": 5.569, "c": 13.308, "beta": 101.78}, "sites": [["Bi", "2a", 0.0132, 0, 0.095], ["Bi", "2a", 0.2584, 0.0152, 0.4969], ["Bi", "2a", 0.4248, 0.9689, 0.9002], ["Zr", "2a", 0.3341, 0.5731, 0.6727], ["Nb", "2a", 0.161, 0.5743, 0.3253], ["O", "2a", 0.0227, 0.5733, 0.1883], ["O", "2a", 0.0187, 0.8117, 0.6253], ["O", "2a", 0.0905, 0.2978, 0.6253], ["O", "2a", 0.2269, 0.7754, 0.9984], ["O", "2a", 0.2618, 0.2717, 1.0003], ["O", "2a", 0.3358, 0.6021, 0.8212], ["O", "2a", 0.338, 0.618, 0.5023], ["O", "2a", 0.3464, 0.89, 0.332], ["O", "2a", 0.467, 0.4039, 0.3306]], "relaxed_in": "r²SCAN", "starting_structure": "a guess, made by putting other elements into another crystal's structure, and relaxing or resizing it with learned potentials"}, "ground_state": {"method": "r²SCAN", "program": "our DFT code", "energy_above_hull_meV_per_atom": 5, "magnetic_order": "none"}, "notes_on_the_results": {"notes": ["The remaining notes are on the crystal's structure and ground state.", "Without spin–orbit coupling, a wide gap in r²SCAN of an oxide of Bi is typically within about 10% of the measured edge of absorption."]}, "run_times": {"this_property": ["Our DFT code, r²SCAN single point with density of states (28 atoms, 75 k-points, 550-point k-mesh for the density of states): 3.0 min on 16 vCPUs (AMD EPYC)."]}}